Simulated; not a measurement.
{"formula": "InCmS3", "space_group": "Pmc2_1", "property": "effective masses", "method": {"name": "r²SCAN without spin–orbit coupling or phonons, as the bare bands' conductivity masses, averaged over each edge's carriers at 300 K", "program": "The DFT code and BoltzTraP2 26.3.1", "known_error": "We have no test on magnets or on f bands, whose masses depend strongly on the functional."}, "notes": ["A carrier's mass is the harmonic mean over directions.", "The distance to the next band is the least at one k-point, among the states within 0.1 eV of the edge.", "The moments are held in their order, which a real crystal may have lost at 300 K. Another order, even of nearly the same energy, can halve or double a heavy mass.", "In reality an actinide's 5f bands are much changed by spin–orbit coupling and by correlation, which are left out, so the figures for any edge that is made of them are only a rough guide.", "The remaining notes are on the crystal's structure and ground state.", "Nearly all the compounds of Cm from which the hull is built are copies of like elements' compounds, so a missing competing phase is likelier than usual.", "The gap in r²SCAN is typically 20 to 30% too narrow, by our tests.", "r²SCAN can choose the wrong magnetic order, or give one to a crystal that really has none."], "values": {"electron_mass_mₑ": 0.78, "electron_masses_by_direction_mₑ": {"along a": 0.42, "along c": 1.3, "along b": 1.5}, "electron_density_of_states_mass_mₑ": 1.3, "effective_density_of_conduction_states_at_300_K_per_cm3": 3.9e+19, "distance_to_the_next_conduction_band_of_its_spin_eV": 0.01, "hole_mass_mₑ": 1.9, "hole_masses_by_direction_mₑ": {"along c": 1.4, "along b": 2.3, "along a": 2.4}, "hole_density_of_states_mass_mₑ": 2.6, "effective_density_of_valence_states_at_300_K_per_cm3": 1e+20, "distance_to_the_next_valence_band_of_its_spin_eV": 0.05}, "structure": {"cell": {"a": 4.019, "b": 8.391, "c": 6.925}, "sites": [["In", "2a", 0, 0.1523, 0], ["Cm", "2b", 0.5, 0.3872, 0.4351], ["S", "2a", 0, 0.1328, 0.3673], ["S", "2a", 0, 0.4634, 0.1533], ["S", "2b", 0.5, 0.2515, 0.8246]], "relaxed_in": "r²SCAN", "starting_structure": "a guess, made by putting other elements into another crystal's structure, with its cell estimated from like compounds, by learned potentials and a fit to DFT's volumes"}, "ground_state": {"method": "r²SCAN", "program": "dft", "energy_above_hull_meV_per_atom": 19, "magnetic_order": "antiferromagnetic"}, "notes_on_the_results": {"notes": ["The magnetic cell is twice as large as the crystal's primitive cell. That folds the bands, so the next band can be the same one, brought from another wavevector."]}, "run_times": {"this_property": ["r²SCAN single point with band energies, 6 runs (20 atoms, 100 k-points, spin-polarised): from 3.1 min (bands at 33 k-points) to 15 min (bands at 320 k-points) on 16 vCPUs, summing to 45 min.", "BoltzTraP2, band interpolation and Boltzmann transport (20 atoms, 16 bands, 677 irreducible k-points): 13 s on 4 vCPUs (AMD EPYC).", "Together these used 12 vCPU-hours."]}}